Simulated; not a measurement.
{"material": "P-6m2 TaN(10-10) on R3m InSe(0001)", "family": "metals on semiconductors and insulators", "design": {"substrate": "InSe R3m", "film": "TaN P-6m2", "fit": 1}, "method": "One abrupt interface between two stoichiometric slabs in vacuum, at 0 K, with the film strained to the substrate. Indices are on the axes of each space group's standard setting. Each crystal was relaxed beforehand in r²SCAN+rVV10 in VASP. The learned potential PET-MAD ranked its faces and endings, and with D3 chose the arrangement, and but for magnetic metals and some other magnets set the film's thinning and inner displacements and each slab's far face, which DFT holds as they are. r²SCAN+rVV10 in our DFT code (PAW, 480 eV, dipole correction) relaxed up to 6 Å on each side of the interface, and the same atoms of each slab alone, for up to three pairs of endings. The values are those of the pair with the highest work of separation less the cost of its two cuts, which is the potential's less what the bare slabs gain in DFT. Band edges are those of the unstrained bulk crystals in HSE06, plus any spin–orbit shift from r²SCAN in VASP, lined up by the atoms' potentials in each slab's middle, and followed to the interface along any field there.", "check_against_measurements": {"summary": "The barriers were compared with published measurements on 249 pairs, whatever face was measured and with a pair's two barriers related by its measured gap, and were 0.45 eV off for electrons and 0.53 for holes (root mean square), with the largest misses on wide gaps. Their differences between two substrates under one metal beat predicting none, though for electrons only narrowly without the gaps of over 5 eV, but those between two metals on one substrate didn't: they were 0.44 eV off against 0.38, though 70% of those measured at 0.2 eV or more had the right sign. The works were compared with those of 62 pairs, mostly from liquid drops on ceramics or glass and then raised by 28% (the median by which the solid metals' calculated surface energies exceed their liquids' measured surface tensions), and were 0.76 J/m² too high on average, most of all on nitrides, SiC and diamond, and their differences were worse than predicting none (1.04 against 0.54 J/m²). The dipole is unchecked. Where two metals' barriers were calculated to differ by 0.65 eV or more, the measured difference was typically a third of that, so a ranking of metals is the calculation's, and may not hold in real contacts. The 25 electron barriers that were calculated at 0.6 eV or less, with 1.5 eV or more for holes, were 0.5 eV too low on average. About a fifth of the library was added after this comparison: most of its magnets, ordered alloys and semimetals, every crystal of over 24 atoms, and those with Pr, Nd or a noble gas. Eleven electron barriers with those metals, seven of them Cr's, were then 0.77 eV off, or 0.43 without Cr on BN, which was 2.2 eV too low. Three more were stopped unfinished.", "properties": {"electron barrier": {"bar": "missed, with an error in a change of substrate of 0.63 eV, against a bar of 0.40 and 1.31 for predicting no change", "least_change_taken_as_resolved": "0.65 eV"}, "hole barrier": {"bar": "missed, with an error in a change of substrate of 0.80 eV, against a bar of 0.40 and 1.71 for predicting no change", "least_change_taken_as_resolved": "0.8 eV"}}, "failed": {"a barrier's change between two metals on one substrate": "an error of 0.44 eV, against a bar of 0.40 and 0.38 for predicting no change", "work of separation": "an error in a change of 1.04 J/m², against a bar of 0.45 and 0.54 for predicting no change"}}, "known_limit": "Against measurements of liquid metals on crystals with a gap, this method's works of separation did worse than predicting no change. They are those of ideal, clean faces, and can be many times the measured ones, above all on diamond, SiC and nitrides. Our DFT code often warns that a k-mesh, which is shifted off Γ, lacks the crystal's symmetry. For 107 bulk crystals with that warning, the HSE06 gaps were within 0.1 eV of VASP's. Its effect on the slabs is untested.", "warnings": ["Nothing tests how far the two crystals would react in time, or whether this interface could be grown. Other faces, endings or oxygen contents can give very different values."], "substrate": {"formula": "InSe", "space_group": "R3m", "lattice_lengths_A": [4.022, 4.022, 25.297], "face": "(0001)", "cells_in_the_ending": 1, "outer_planes_before_relaxing": "Se, In at 1.3 Å", "on_the_relaxed_bare_face": "each element's outermost atom lies at a depth of 0.0 Å for Se and 1.3 Å for In", "hse06_gap_eV": 1.12, "r2scan_rvv10_gap_without_spin_orbit_coupling_eV": 0.8, "spin_orbit_coupling_included": true, "bare_ionisation_energy_eV": 5.68, "bare_electron_affinity_eV": 4.55}, "film": {"formula": "TaN", "space_group": "P-6m2", "lattice_lengths_A": [2.931, 2.931, 2.881], "face": "(10-10)", "cells_in_the_ending": 1, "outer_planes_before_relaxing": "N, Ta at 0.8 Å, N at 2.5 Å", "on_the_relaxed_bare_face": "each element's outermost atom lies at a depth of 0.0 Å for N and 0.6 Å for Ta", "note": "The lattice lengths are the unstrained crystal's, and the bare levels the strained film's.", "bare_work_function_eV": 5.47}, "fit": "5 cells of TaN(10-10) on 3 of InSe(0001), with [1-213] along [1-210], in 42.0 Å² and 86 atoms; the film is strained by +1.9% and −2.3% in the plane and +0.4% along its normal", "values": {"electron_barrier_eV": 0.89, "hole_barrier_eV": 0.23, "work_of_separation_J_per_m2": 0.32, "shortest_distance_across_A": 3.27, "interface_dipole_eV": 0.02}, "standard_errors": {}, "definitions": {"electron_barrier_eV": "The substrate's conduction edge less the Fermi level.", "hole_barrier_eV": "The Fermi level less the substrate's valence edge.", "work_of_separation_J_per_m2": "The energy to part the interface into two relaxed slabs, with the film still strained.", "shortest_distance_across_A": "The shortest distance between an atom of the substrate and one of the film.", "interface_dipole_eV": "How far joining raises the film's levels against the substrate's, from where a common vacuum level puts them."}, "search": ["the learned potential PET-MAD, with D3's dispersion, relaxed 32 placings, and has a work of separation of 0.29 J/m² for this one", "InSe ends, before relaxing and in one cell of its face, in Se, In at 1.3 Å", "TaN ends, before relaxing and in one cell of its face, in N, Ta at 0.8 Å, N at 2.5 Å"], "other_endings": [], "bonding": "shortest distance across 3.27 Å (N–Se, the film's atom first); contacts within 1.17 times their covalent radii and 0.7 Å of both atoms' shortest: none", "structure": {"cell_A": [[4.022, 0.0, 0.0], [-2.011, 10.449, 0.0], [0.0, 0.0, 50.4]], "symbols": "Se In In Se Se In In Se Se In In Se Se In In Se Se In In Se Se In In Se Se In In Se Se In In Se Se In In Se Ta N Ta N Ta N Ta N Ta N Ta N Ta N Ta N Ta N Ta N Ta N Ta N Ta N Ta N Ta N Ta N Ta N Ta N Ta N Ta N Ta N Ta N Ta N Ta N Ta N", "substrate_atoms": 36, "positions_from_the_learned_potential_A": [[2.02, 3.49, 7.14], [0.0, 2.33, 8.41], [-0.0, 2.32, 11.2], [4.02, 0.0, 12.47], [-0.0, 2.32, 15.58], [2.01, 1.16, 16.85], [2.01, 1.16, 19.64], [0.0, 2.32, 20.91], [2.01, 1.16, 24.01], [2.01, 10.45, 25.27], [2.0, 3.48, 28.07], [2.01, 1.13, 29.3], [0.0, 6.97, 7.14], [2.02, 5.81, 8.41], [2.01, 5.81, 11.2], [2.01, 3.48, 12.47], [2.01, 5.81, 15.58], [0.0, 4.64, 16.85], [0.0, 4.64, 19.64], [2.01, 5.81, 20.91], [-0.0, 4.64, 24.01], [2.01, 3.48, 25.28], [-0.01, 6.98, 28.07], [-0.01, 4.66, 29.31], [0.0, 0.01, 7.14], [0.0, 9.29, 8.41], [0.0, 9.29, 11.2], [0.0, 6.97, 12.47], [-0.0, 9.29, 15.58], [2.01, 8.13, 16.85], [2.01, 8.13, 19.64], [0.0, 9.29, 20.91], [2.01, 8.13, 24.01], [-0.0, 6.97, 25.28], [2.01, 10.42, 28.06], [2.0, 8.12, 29.36], [-0.05, 1.85, 43.26], [-0.05, 3.93, 42.42], [2.97, 2.89, 40.74], [2.97, 4.97, 39.88], [-0.05, 1.84, 38.2], [-0.04, 3.93, 37.35], [2.98, 2.88, 35.66], [2.98, 4.97, 34.82], [1.97, 3.93, 33.06], [-0.04, 3.92, 32.46], [-0.05, 6.03, 43.26], [-0.05, 8.11, 42.42], [-1.05, 7.07, 40.74], [-1.05, 9.15, 39.88], [-0.05, 6.02, 38.2], [-0.04, 8.11, 37.35], [-1.05, 7.06, 35.64], [-1.05, 9.15, 34.81], [1.97, 8.11, 33.0], [-0.04, 8.1, 32.43], [1.96, 3.94, 43.26], [1.96, 6.02, 42.42], [0.96, 4.98, 40.74], [0.96, 7.06, 39.88], [1.97, 3.93, 38.2], [1.97, 6.02, 37.35], [0.96, 4.97, 35.65], [0.96, 7.06, 34.81], [-0.04, 6.01, 33.04], [1.97, 6.0, 32.43], [-0.05, 10.21, 43.26], [1.96, 1.84, 42.42], [0.96, 0.8, 40.74], [0.96, 2.88, 39.88], [-0.05, 10.2, 38.2], [1.97, 1.84, 37.35], [0.96, 0.79, 35.65], [0.96, 2.88, 34.83], [-0.04, 1.84, 33.06], [1.97, 1.84, 32.46], [1.96, 8.12, 43.26], [1.96, 10.2, 42.42], [0.96, 9.16, 40.74], [2.97, 0.79, 39.88], [1.97, 8.11, 38.2], [1.97, 10.2, 37.35], [0.97, 9.15, 35.64], [2.98, 0.79, 34.82], [-0.04, 10.2, 33.05], [1.97, 10.21, 32.43]], "relaxed_positions_A": [[2.02, 3.49, 7.14], [0.0, 2.33, 8.41], [0.0, 2.32, 11.2], [4.02, 0.0, 12.47], [0.0, 2.32, 15.58], [2.01, 1.16, 16.85], [2.01, 1.16, 19.64], [0.0, 2.32, 20.91], [2.01, 1.16, 24.01], [2.01, 10.45, 25.27], [2.01, 3.48, 28.05], [2.01, 1.14, 29.29], [0.0, 6.97, 7.14], [2.02, 5.81, 8.41], [2.01, 5.81, 11.2], [2.01, 3.48, 12.47], [2.01, 5.81, 15.58], [0.0, 4.64, 16.85], [0.0, 4.64, 19.64], [2.01, 5.81, 20.91], [0.0, 4.64, 24.01], [2.01, 3.48, 25.27], [-0.01, 6.98, 28.07], [0.0, 4.66, 29.3], [0.0, 0.01, 7.14], [0.0, 9.29, 8.41], [0.0, 9.29, 11.2], [0.0, 6.97, 12.47], [0.0, 9.29, 15.58], [2.01, 8.13, 16.85], [2.01, 8.13, 19.64], [0.0, 9.29, 20.91], [2.01, 8.13, 24.01], [-0.0, 6.97, 25.28], [2.01, 10.42, 28.05], [2.0, 8.12, 29.36], [-0.04, 1.85, 43.28], [-0.05, 3.93, 42.43], [2.97, 2.89, 40.75], [2.97, 4.97, 39.89], [-0.04, 1.84, 38.21], [-0.04, 3.93, 37.36], [2.98, 2.88, 35.67], [2.98, 4.97, 34.82], [1.97, 3.93, 33.08], [-0.04, 3.91, 32.48], [-0.04, 6.03, 43.28], [-0.05, 8.11, 42.43], [-1.05, 7.07, 40.75], [-1.05, 9.15, 39.89], [-0.04, 6.02, 38.21], [-0.04, 8.11, 37.36], [-1.05, 7.06, 35.65], [-1.05, 9.15, 34.81], [1.97, 8.11, 33.04], [-0.04, 8.11, 32.45], [1.97, 3.94, 43.28], [1.96, 6.02, 42.43], [0.96, 4.98, 40.75], [0.96, 7.06, 39.89], [1.97, 3.93, 38.21], [1.97, 6.02, 37.36], [0.96, 4.97, 35.66], [0.96, 7.06, 34.81], [-0.04, 6.02, 33.06], [1.97, 6.01, 32.45], [-0.04, 10.21, 43.28], [1.96, 1.84, 42.43], [0.96, 0.8, 40.75], [0.96, 2.88, 39.89], [-0.04, 10.2, 38.21], [1.97, 1.84, 37.36], [0.96, 0.79, 35.66], [0.96, 2.88, 34.83], [-0.04, 1.84, 33.08], [1.97, 1.85, 32.48], [1.97, 8.12, 43.28], [1.96, 10.2, 42.43], [0.96, 9.16, 40.75], [2.97, 0.79, 39.89], [1.97, 8.11, 38.21], [1.97, 10.2, 37.36], [0.97, 9.15, 35.65], [2.98, 0.79, 34.82], [-0.04, 10.2, 33.06], [1.97, 10.21, 32.45]], "largest_force_eV_per_A": 0.063}, "run_times": ["structure search with the learned potential PET-MAD and D3 (86 atoms): 97 s on 16 vCPUs (AMD EPYC).", "r²SCAN+rVV10 potentials and edges of a bulk crystal in our DFT code (4 atoms): 8 s on 16 vCPUs (Intel Xeon).", "HSE06 band edges of a bulk crystal in our DFT code (4 atoms): 13 s on 16 vCPUs (AMD EPYC).", "r²SCAN+rVV10 relaxation of a slab in our DFT code, 3 runs (36 to 86 atoms): 20 to 163 s each on 16 vCPUs (AMD EPYC, Intel Xeon).", "r²SCAN+rVV10 single point of a slab in our DFT code, 3 runs (36 to 86 atoms): 38 to 276 s each on 16 vCPUs (AMD EPYC, Intel Xeon)."]}